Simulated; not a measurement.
{"material": "Pnma YAlO₃(100) on Pnma GdAlO₃(100)", "family": "junctions of semiconductors and insulators", "design": {"substrate": "GdAlO3", "film": "YAlO3", "fit": 1}, "method": "One abrupt interface between two stoichiometric slabs in vacuum, at 0 K, with the film strained to the substrate. Indices are on the axes of each space group's standard setting. Each crystal was relaxed beforehand in r²SCAN+rVV10 in VASP. The learned potential PET-MAD ranked its faces and endings, and with D3 chose the arrangement, and but for magnetic metals and some other magnets set the film's thinning and inner displacements and each slab's far face, which DFT holds as they are. r²SCAN+rVV10 in our DFT code (PAW, 480 eV, dipole correction) relaxed up to 6 Å on each side of the interface, and the same atoms of each slab alone, for up to three pairs of endings. The values are those of the pair with the highest work of separation less the cost of its two cuts, which is the potential's less what the bare slabs gain in DFT. Band edges are those of the unstrained bulk crystals in HSE06, plus any spin–orbit shift from r²SCAN in VASP, lined up by the atoms' potentials in each slab's middle, and followed to the interface along any field there.", "check_against_measurements": {"summary": "The valence offsets were compared with published measurements on 103 pairs, whatever face was measured, and the conduction offsets on 40, many of them derived from measured gaps. They were 0.91 and 0.93 eV off (root mean square). Half of the valence offsets were within 0.38 eV, but 19 missed by over 1 eV, and the worst by 3.9 eV. Sorted afterwards, those with a face that is said to be made neutral by a partly filled plane, or with a warning of a field, did no better than predicting no change, and those with a gap of over 6 eV were about 1.2 eV off. The work and the dipole are unchecked. About a fifth of the library was added after this comparison: most of its magnets, ordered alloys and semimetals, every crystal of over 24 atoms, and those with Pr, Nd or a noble gas.", "properties": {"valence offset": {"bar": "missed, with a mean error in a change of 0.92 eV, against a bar of 0.35 and 1.76 for predicting no change", "least_change_taken_as_resolved": "0.95 eV"}, "conduction offset": {"bar": "missed, with a mean error in a change of 0.70 eV, against a bar of 0.35 and 1.42 for predicting no change", "least_change_taken_as_resolved": "0.95 eV"}}}, "known_limit": "Where our DFT code holds a lanthanide's 4f shell in the core, it uses pslibrary's PAW files with an added f projector. That projector was set by agreement with VASP, so a repeat in VASP isn't wholly independent.", "warnings": ["The 4f electrons of Gd are held in the core, as for a trivalent atom, by pslibrary's PAW files with an added f projector that was set by agreement with VASP.", "Nothing tests how far the two crystals would react in time, or whether this interface could be grown. Other faces, endings or oxygen contents can give very different values."], "substrate": {"formula": "GdAlO3", "space_group": "Pnma", "lattice_lengths_A": [5.278, 7.403, 5.214], "face": "(100)", "cells_in_the_ending": 1, "outer_planes_before_relaxing": "O₂, GdAl₂O₂ at 1.1 Å, Gd at 1.3 Å, O₂ at 2.3 Å", "on_the_relaxed_bare_face": "each element's outermost atom lies at a depth of 0.0 Å for O, 0.7 Å for Gd and 1.0 Å for Al", "hse06_gap_eV": 6.84, "r2scan_rvv10_gap_without_spin_orbit_coupling_eV": 5.81, "spin_orbit_coupling_included": true, "bare_ionisation_energy_eV": 7.83, "bare_electron_affinity_eV": 0.99}, "film": {"formula": "YAlO3", "space_group": "Pnma", "lattice_lengths_A": [5.308, 7.359, 5.168], "face": "(100)", "cells_in_the_ending": 1, "outer_planes_before_relaxing": "O₂, YAl₂O at 1.0 Å, YO at 1.3 Å, O₂ at 2.2 Å", "on_the_relaxed_bare_face": "each element's outermost atom lies at a depth of 0.0 Å for O, 0.7 Å for Y and 1.0 Å for Al", "note": "The lattice lengths are the unstrained crystal's, and the bare levels the strained film's.", "hse06_gap_eV": 7.36, "r2scan_rvv10_gap_without_spin_orbit_coupling_eV": 6.24, "spin_orbit_coupling_included": true, "bare_ionisation_energy_eV": 7.98, "bare_electron_affinity_eV": 0.63}, "fit": "1 cell of YAlO₃(100) on 1 of GdAlO₃(100), with [001] along [001], in 38.6 Å² and 140 atoms; the film is strained by +0.9% and +0.6% in the plane and −0.4% along its normal", "values": {"valence_offset_eV": -0.26, "conduction_offset_eV": 0.26, "work_of_separation_J_per_m2": 3.96, "shortest_distance_across_A": 1.9, "interface_dipole_eV": -0.11, "alignment": "straddling (type I), with the lower conduction edge in GdAlO₃ and the higher valence edge in GdAlO₃"}, "standard_errors": {}, "definitions": {"valence_offset_eV": "The film's valence edge less the substrate's.", "conduction_offset_eV": "The film's conduction edge less the substrate's.", "work_of_separation_J_per_m2": "The energy to part the interface into two relaxed slabs, with the film still strained.", "shortest_distance_across_A": "The shortest distance between an atom of the substrate and one of the film.", "interface_dipole_eV": "How far joining raises the film's levels against the substrate's, from where a common vacuum level puts them."}, "search": ["the learned potential PET-MAD, with D3's dispersion, relaxed 32 placings, and has a work of separation of 3.95 J/m² for this one", "GdAlO₃ ends, before relaxing and in one cell of its face, in O₂, GdAl₂O₂ at 1.1 Å, Gd at 1.3 Å, O₂ at 2.3 Å", "YAlO₃ ends, before relaxing and in one cell of its face, in O₂, YAl₂O at 1.0 Å, YO at 1.3 Å, O₂ at 2.2 Å", "the potential has no spin, and was given Y in place of Gd"], "other_endings": [], "bonding": "shortest distance across 1.90 Å (Al–O, the film's atom first); contacts within 1.17 times their covalent radii and 0.7 Å of both atoms' shortest: Al–O 5.2 per nm² at 1.90 Å, O–Al 5.2 per nm² at 1.91 Å, Y–O 7.8 per nm² at 2.34–2.47 Å, O–Gd 10.4 per nm² at 2.37–3.01 Å", "structure": {"cell_A": [[5.214, 0.0, 0.0], [0.0, 7.403, 0.0], [0.0, 0.0, 50.4]], "symbols": "O O Gd O Al Al O Gd O O O O Gd O Al Al O Gd O O O O Gd O Al Al O Gd O O O O Gd O Al Al O Gd O O O O Gd O Al Al O Gd O O O O Gd O Al Al O Gd O O O O Gd O Al Al O Gd O O O O Y O Al Al O Y O O O O Y O Al Al O Y O O O O Y O Al Al O Y O O O O Y O Al Al O Y O O O O Y O Al Al O Y O O O O Y O Al Al O Y O O O O Y O Al Al O Y O O", "substrate_atoms": 70, "positions_from_the_learned_potential_A": [[3.56, 3.58, 7.13], [3.56, 0.12, 7.14], [2.77, 5.55, 7.82], [0.44, 1.85, 7.87], [5.09, 0.09, 8.13], [5.09, 3.61, 8.13], [4.98, 5.55, 8.09], [2.64, 1.85, 8.19], [1.51, 4.0, 9.08], [1.51, 7.11, 9.08], [4.16, 3.39, 9.68], [4.16, 0.31, 9.68], [0.11, 5.55, 10.41], [2.17, 1.85, 10.57], [2.6, 0.01, 10.67], [2.6, 3.69, 10.67], [3.03, 5.55, 10.75], [5.17, 1.85, 10.97], [1.1, 4.01, 11.79], [1.1, 7.09, 11.79], [3.68, 3.39, 12.24], [3.68, 0.32, 12.24], [2.56, 5.55, 13.1], [0.4, 1.85, 13.24], [0.0, 0.0, 13.32], [0.0, 3.7, 13.32], [4.82, 5.55, 13.4], [2.66, 1.85, 13.54], [1.49, 4.0, 14.45], [1.49, 7.1, 14.45], [4.1, 3.4, 14.83], [4.1, 0.3, 14.83], [0.05, 5.55, 15.74], [2.21, 1.85, 15.88], [2.61, 0.0, 15.96], [2.61, 3.7, 15.96], [3.0, 5.55, 16.04], [5.16, 1.85, 16.17], [1.12, 4.0, 17.09], [1.12, 7.1, 17.09], [3.73, 3.4, 17.47], [3.73, 0.3, 17.47], [2.56, 5.55, 18.38], [0.4, 1.85, 18.52], [0.0, 0.0, 18.6], [0.0, 3.7, 18.6], [4.82, 5.55, 18.68], [2.66, 1.85, 18.81], [1.52, 4.03, 19.71], [1.52, 7.08, 19.71], [4.12, 3.39, 20.12], [4.12, 0.31, 20.13], [0.06, 5.55, 20.98], [2.17, 1.85, 21.1], [2.6, 0.0, 21.23], [2.6, 3.7, 21.23], [3.04, 5.55, 21.34], [5.15, 1.85, 21.46], [1.08, 4.03, 22.33], [1.08, 7.07, 22.33], [3.69, 3.37, 22.76], [3.69, 0.33, 22.76], [2.54, 5.55, 23.61], [0.43, 1.85, 23.74], [5.21, 0.0, 23.86], [5.21, 3.7, 23.86], [4.77, 5.55, 23.98], [2.66, 1.85, 24.12], [1.52, 4.03, 24.96], [1.52, 7.08, 24.96], [0.94, 3.82, 43.27], [0.94, 7.29, 43.27], [0.15, 1.85, 42.59], [3.03, 5.55, 42.54], [2.47, 7.31, 42.27], [2.47, 3.8, 42.27], [2.37, 1.85, 42.32], [0.03, 5.56, 42.21], [4.11, 3.41, 41.32], [4.11, 0.3, 41.32], [1.55, 4.02, 40.72], [1.55, 7.09, 40.72], [2.71, 1.85, 40.0], [4.76, 5.55, 39.84], [5.2, 7.38, 39.73], [5.2, 3.72, 39.73], [0.42, 1.85, 39.65], [2.55, 5.55, 39.42], [3.69, 3.37, 38.61], [3.69, 0.33, 38.61], [1.07, 4.03, 38.16], [1.08, 7.07, 38.16], [5.15, 1.85, 37.32], [3.04, 5.55, 37.17], [2.6, 0.0, 37.06], [2.6, 3.7, 37.06], [2.16, 1.85, 36.95], [0.05, 5.55, 36.8], [4.12, 3.37, 35.96], [4.12, 0.33, 35.96], [1.52, 4.03, 35.51], [1.52, 7.07, 35.52], [2.66, 1.85, 34.68], [4.77, 5.55, 34.53], [5.21, 0.0, 34.42], [5.21, 3.7, 34.42], [0.43, 1.85, 34.31], [2.54, 5.55, 34.15], [3.68, 3.37, 33.32], [3.68, 0.33, 33.32], [1.07, 4.03, 32.87], [1.08, 7.07, 32.87], [5.15, 1.85, 32.04], [3.04, 5.55, 31.89], [2.6, 0.0, 31.78], [2.6, 3.7, 31.78], [2.16, 1.85, 31.66], [0.05, 5.55, 31.51], [4.12, 3.37, 30.68], [4.12, 0.33, 30.68], [1.52, 4.03, 30.23], [1.52, 7.08, 30.23], [2.66, 1.85, 29.39], [4.77, 5.55, 29.25], [5.21, 0.0, 29.14], [5.21, 3.7, 29.14], [0.43, 1.85, 29.02], [2.54, 5.55, 28.88], [3.68, 3.37, 28.04], [3.68, 0.33, 28.04], [1.08, 4.03, 27.6], [1.08, 7.08, 27.6], [5.15, 1.85, 26.76], [3.04, 5.55, 26.61], [2.6, 0.0, 26.5], [2.6, 3.7, 26.5], [2.16, 1.85, 26.38], [0.05, 5.55, 26.24], [4.13, 3.37, 25.4], [4.13, 0.33, 25.4]], "relaxed_positions_A": [[3.56, 3.58, 7.13], [3.56, 0.12, 7.14], [2.77, 5.55, 7.82], [0.44, 1.85, 7.87], [5.09, 0.09, 8.13], [5.09, 3.61, 8.13], [4.98, 5.55, 8.09], [2.64, 1.85, 8.19], [1.51, 4.0, 9.08], [1.51, 7.11, 9.08], [4.16, 3.39, 9.68], [4.16, 0.31, 9.68], [0.11, 5.55, 10.41], [2.17, 1.85, 10.57], [2.6, 0.01, 10.67], [2.6, 3.69, 10.67], [3.03, 5.55, 10.75], [5.17, 1.85, 10.97], [1.1, 4.01, 11.79], [1.1, 7.09, 11.79], [3.68, 3.39, 12.24], [3.68, 0.32, 12.24], [2.56, 5.55, 13.1], [0.4, 1.85, 13.24], [0.0, 0.0, 13.32], [0.0, 3.7, 13.32], [4.82, 5.55, 13.4], [2.66, 1.85, 13.54], [1.49, 4.0, 14.45], [1.49, 7.1, 14.45], [4.1, 3.4, 14.83], [4.1, 0.3, 14.83], [0.05, 5.55, 15.74], [2.21, 1.85, 15.88], [2.61, 0.0, 15.96], [2.61, 3.7, 15.96], [3.0, 5.55, 16.04], [5.16, 1.85, 16.17], [1.12, 4.0, 17.09], [1.12, 7.1, 17.09], [3.73, 3.4, 17.47], [3.73, 0.3, 17.47], [2.56, 5.55, 18.38], [0.4, 1.85, 18.52], [0.0, 0.0, 18.6], [0.0, 3.7, 18.6], [4.82, 5.55, 18.68], [2.66, 1.85, 18.81], [1.49, 4.0, 19.73], [1.49, 7.1, 19.73], [4.1, 3.4, 20.11], [4.1, 0.3, 20.11], [0.05, 5.55, 21.02], [2.21, 1.85, 21.16], [2.61, 0.0, 21.24], [2.61, 3.7, 21.24], [3.0, 5.55, 21.31], [5.16, 1.85, 21.46], [1.11, 4.0, 22.37], [1.11, 7.1, 22.37], [3.72, 3.41, 22.76], [3.72, 0.3, 22.76], [2.55, 5.55, 23.65], [0.4, 1.85, 23.79], [5.22, 0.0, 23.89], [5.22, 3.7, 23.89], [4.81, 5.55, 23.98], [2.66, 1.85, 24.11], [1.5, 4.01, 25.0], [1.5, 7.09, 25.0], [0.94, 3.82, 43.29], [0.94, 7.29, 43.29], [0.15, 1.85, 42.62], [3.03, 5.55, 42.57], [2.47, 7.31, 42.3], [2.47, 3.8, 42.29], [2.37, 1.85, 42.35], [0.02, 5.56, 42.23], [4.11, 3.4, 41.35], [4.11, 0.3, 41.35], [1.55, 4.01, 40.75], [1.54, 7.09, 40.75], [2.71, 1.85, 40.03], [4.76, 5.55, 39.86], [5.2, 7.38, 39.75], [5.2, 3.72, 39.75], [0.42, 1.85, 39.68], [2.55, 5.55, 39.44], [3.69, 3.37, 38.63], [3.69, 0.33, 38.63], [1.07, 4.03, 38.18], [1.07, 7.07, 38.19], [5.15, 1.85, 37.35], [3.04, 5.55, 37.2], [2.6, 0.0, 37.09], [2.6, 3.7, 37.09], [2.16, 1.85, 36.98], [0.05, 5.55, 36.82], [4.12, 3.37, 35.99], [4.12, 0.33, 35.99], [1.52, 4.03, 35.54], [1.51, 7.07, 35.54], [2.66, 1.85, 34.71], [4.77, 5.55, 34.55], [5.21, 0.0, 34.44], [5.2, 3.7, 34.44], [0.43, 1.85, 34.33], [2.54, 5.55, 34.18], [3.68, 3.37, 33.35], [3.68, 0.33, 33.35], [1.07, 4.03, 32.9], [1.07, 7.07, 32.9], [5.15, 1.85, 32.06], [3.04, 5.55, 31.91], [2.6, 0.0, 31.8], [2.6, 3.7, 31.8], [2.16, 1.85, 31.69], [0.05, 5.55, 31.54], [4.12, 3.37, 30.7], [4.12, 0.33, 30.7], [1.52, 4.03, 30.26], [1.51, 7.08, 30.26], [2.65, 1.85, 29.42], [4.77, 5.55, 29.27], [5.21, 0.0, 29.16], [5.21, 3.7, 29.16], [0.43, 1.85, 29.05], [2.54, 5.55, 28.9], [3.68, 3.38, 28.06], [3.68, 0.33, 28.06], [1.08, 4.03, 27.62], [1.08, 7.07, 27.62], [5.15, 1.85, 26.77], [3.03, 5.55, 26.62], [2.6, 0.01, 26.53], [2.6, 3.7, 26.53], [2.17, 1.85, 26.43], [0.05, 5.55, 26.27], [4.11, 3.39, 25.42], [4.11, 0.32, 25.42]], "largest_force_eV_per_A": 0.039}, "run_times": ["structure search with the learned potential PET-MAD and D3 (140 atoms): 186 s on 16 vCPUs (AMD EPYC).", "r²SCAN+rVV10 potentials and edges of a bulk crystal in our DFT code (20 atoms): 5 s on 16 vCPUs (AMD EPYC).", "HSE06 band edges of a bulk crystal in our DFT code (20 atoms): 28 s on 16 vCPUs (AMD EPYC).", "r²SCAN+rVV10 potentials and edges of a bulk crystal in our DFT code (20 atoms): 11 s on 16 vCPUs (AMD EPYC).", "HSE06 band edges of a bulk crystal in our DFT code (20 atoms): 8 s on 16 vCPUs (AMD EPYC).", "r²SCAN+rVV10 relaxation of a slab in our DFT code, 2 runs (70 to 140 atoms): 84 to 675 s each on 16 vCPUs (AMD EPYC, Intel Xeon).", "r²SCAN+rVV10 single point of a slab in our DFT code, 2 runs (70 to 140 atoms): 59 to 489 s each on 16 vCPUs (AMD EPYC, Intel Xeon).", "r²SCAN+rVV10 relaxation of a slab in our DFT code (70 atoms): 64 s on 16 vCPUs (Intel Xeon).", "r²SCAN+rVV10 single point of a slab in our DFT code (70 atoms): 46 s on 16 vCPUs (Intel Xeon)."]}